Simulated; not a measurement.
{"material": "P6₃/mmc Nb₄AlC₃(0001) on R-3m CdCN₂(01-12)", "family": "metals on semiconductors and insulators", "design": {"substrate": "CdCN2", "film": "Nb4AlC3", "fit": 1}, "method": "One abrupt interface between two stoichiometric slabs in vacuum, at 0 K, with the film strained to the substrate. Indices are on the axes of each space group's standard setting. Each crystal was relaxed beforehand in r²SCAN+rVV10 in VASP. The learned potential PET-MAD ranked its faces and endings, and with D3 chose the arrangement, and but for magnetic metals and some other magnets set the film's thinning and inner displacements and each slab's far face, which DFT holds as they are. r²SCAN+rVV10 in our DFT code (PAW, 480 eV, dipole correction) relaxed up to 6 Å on each side of the interface, and the same atoms of each slab alone, for up to three pairs of endings. The values are those of the pair with the highest work of separation less the cost of its two cuts, which is the potential's less what the bare slabs gain in DFT. Band edges are those of the unstrained bulk crystals in HSE06, plus any spin–orbit shift from r²SCAN in VASP, lined up by the atoms' potentials in each slab's middle, and followed to the interface along any field there.", "check_against_measurements": {"summary": "The barriers were compared with published measurements on 249 pairs, whatever face was measured and with a pair's two barriers related by its measured gap, and were 0.45 eV off for electrons and 0.53 for holes (root mean square), with the largest misses on wide gaps. Their differences between two substrates under one metal beat predicting none, though for electrons only narrowly without the gaps of over 5 eV, but those between two metals on one substrate didn't: they were 0.44 eV off against 0.38, though 70% of those measured at 0.2 eV or more had the right sign. The works were compared with those of 62 pairs, mostly from liquid drops on ceramics or glass and then raised by 28% (the median by which the solid metals' calculated surface energies exceed their liquids' measured surface tensions), and were 0.76 J/m² too high on average, most of all on nitrides, SiC and diamond, and their differences were worse than predicting none (1.04 against 0.54 J/m²). The dipole is unchecked. Where two metals' barriers were calculated to differ by 0.65 eV or more, the measured difference was typically a third of that, so a ranking of metals is the calculation's, and may not hold in real contacts. The 25 electron barriers that were calculated at 0.6 eV or less, with 1.5 eV or more for holes, were 0.5 eV too low on average. About a fifth of the library was added after this comparison: most of its magnets, ordered alloys and semimetals, every crystal of over 24 atoms, and those with Pr, Nd or a noble gas. Eleven electron barriers with those metals, seven of them Cr's, were then 0.77 eV off, or 0.43 without Cr on BN, which was 2.2 eV too low. Three more were stopped unfinished.", "properties": {"electron barrier": {"bar": "missed, with an error in a change of substrate of 0.63 eV, against a bar of 0.40 and 1.31 for predicting no change", "least_change_taken_as_resolved": "0.65 eV"}, "hole barrier": {"bar": "missed, with an error in a change of substrate of 0.80 eV, against a bar of 0.40 and 1.71 for predicting no change", "least_change_taken_as_resolved": "0.8 eV"}}, "failed": {"a barrier's change between two metals on one substrate": "an error of 0.44 eV, against a bar of 0.40 and 0.38 for predicting no change", "work of separation": "an error in a change of 1.04 J/m², against a bar of 0.45 and 0.54 for predicting no change"}}, "known_limit": "Against measurements of liquid metals on crystals with a gap, this method's works of separation did worse than predicting no change. They are those of ideal, clean faces, and can be many times the measured ones, above all on diamond, SiC and nitrides. Our DFT code often warns that a k-mesh, which is shifted off Γ, lacks the crystal's symmetry. For 107 bulk crystals with that warning, the HSE06 gaps were within 0.1 eV of VASP's. Its effect on the slabs is untested.", "warnings": ["Nothing tests how far the two crystals would react in time, or whether this interface could be grown. Other faces, endings or oxygen contents can give very different values."], "caution": "Some of these results are doubtful; see the notes after them.", "substrate": {"formula": "CdCN2", "space_group": "R-3m", "lattice_lengths_A": [3.533, 3.533, 14.586], "face": "(01-12)", "cells_in_the_ending": 1, "outer_planes_before_relaxing": "N, CdC at 0.5 Å, N at 1.0 Å, N at 2.8 Å", "on_the_relaxed_bare_face": "each element's outermost atom lies at a depth of 0.0 Å for N, 0.3 Å for C and 0.4 Å for Cd", "hse06_gap_eV": 3.6, "r2scan_rvv10_gap_without_spin_orbit_coupling_eV": 2.73, "spin_orbit_coupling_included": true, "bare_ionisation_energy_eV": 5.71, "bare_electron_affinity_eV": 2.11}, "film": {"formula": "Nb4AlC3", "space_group": "P6_3/mmc", "lattice_lengths_A": [3.135, 3.135, 24.262], "face": "(0001)", "cells_in_the_ending": 1, "outer_planes_before_relaxing": "Nb, C at 1.2 Å, Nb at 2.5 Å", "on_the_relaxed_bare_face": "each element's outermost atom lies at a depth of 0.0 Å for Nb, 1.2 Å for C and 10.0 Å for Al", "note": "The lattice lengths are the unstrained crystal's, and the bare levels the strained film's.", "bare_work_function_eV": 4.64}, "fit": "14 cells of Nb₄AlC₃(0001) on 6 of CdCN₂(01-12), with [1-100] along [01-1-1], in 111.8 Å² and 280 atoms; the film is strained by −2.9% and −3.4% in the plane and +2.6% along its normal", "values": {"electron_barrier_eV": 1.54, "hole_barrier_eV": 2.06, "work_of_separation_J_per_m2": 2.59, "shortest_distance_across_A": 2.19, "interface_dipole_eV": 0.99}, "standard_errors": {}, "definitions": {"electron_barrier_eV": "The substrate's conduction edge less the Fermi level.", "hole_barrier_eV": "The Fermi level less the substrate's valence edge.", "work_of_separation_J_per_m2": "The energy to part the interface into two relaxed slabs, with the film still strained.", "shortest_distance_across_A": "The shortest distance between an atom of the substrate and one of the film.", "interface_dipole_eV": "How far joining raises the film's levels against the substrate's, from where a common vacuum level puts them."}, "search": ["the learned potential PET-MAD, with D3's dispersion, relaxed 32 placings of 2 pairs of endings, and has a work of separation of 3.02 J/m² for this one", "CdCN₂ ends, before relaxing and in one cell of its face, in N, CdC at 0.5 Å, N at 1.0 Å, N at 2.8 Å", "Nb₄AlC₃ ends, before relaxing and in one cell of its face, in Nb, C at 1.2 Å, Nb at 2.5 Å"], "other_endings": [], "bonding": "shortest distance across 2.19 Å (Nb–N, the film's atom first); contacts within 1.17 times their covalent radii and 0.7 Å of both atoms' shortest: Nb–N 16.1 per nm² at 2.19–2.28 Å", "structure": {"cell_A": [[0.0, 5.273, 0.0], [-21.197, 0.0, 0.0], [0.0, 0.0, 43.2]], "symbols": "N Cd C N N Cd C N N Cd C N N Cd C N N Cd C N N Cd C N N Cd C N N Cd C N N Cd C N N Cd C N N Cd C N N Cd C N N Cd C N N Cd C N N Cd C N N Cd C N N Cd C N N Cd C N N Cd C N N Cd C N N Cd C N N Cd C N N Cd C N N Cd C N N Cd C N N Cd C N N Cd C N N Cd C N N Cd C N N Cd C N N Cd C N N Cd C N N Cd C N N Cd C N N Cd C N N Cd C N N Cd C N N Cd C N N Cd C N N Cd C N N Cd C N N Cd C N Al Nb C Nb C Nb C Nb Al Nb C Nb C Nb C Nb Al Nb C Nb C Nb C Nb Al Nb C Nb C Nb C Nb Al Nb C Nb C Nb C Nb Al Nb C Nb C Nb C Nb Al Nb C Nb C Nb C Nb Al Nb C Nb C Nb C Nb Al Nb C Nb C Nb C Nb Al Nb C Nb C Nb C Nb Al Nb C Nb C Nb C Nb Al Nb C Nb C Nb C Nb Al Nb C Nb C Nb C Nb Al Nb C Nb C Nb C Nb", "substrate_atoms": 168, "positions_from_the_learned_potential_A": [[-15.89, 1.88, 6.55], [-17.66, 3.27, 6.95], [-15.9, 0.7, 6.86], [-15.9, 4.78, 7.2], [-14.13, 3.13, 9.3], [-15.9, 4.62, 9.64], [-17.66, 1.98, 9.71], [-17.66, 0.82, 10.11], [-15.9, 4.31, 12.0], [-17.66, 0.54, 12.47], [-15.9, 3.17, 12.47], [-15.9, 2.04, 12.95], [-14.13, 0.22, 14.82], [-15.9, 1.72, 15.29], [-17.66, 4.36, 15.29], [-17.66, 3.22, 15.77], [-15.9, 1.4, 17.64], [-17.66, 2.91, 18.11], [-15.9, 0.27, 18.11], [-15.9, 4.41, 18.59], [-14.16, 2.47, 20.39], [-15.91, 4.15, 20.85], [-17.68, 1.43, 21.0], [-17.65, 0.35, 21.62], [-15.98, 3.09, 22.79], [-17.32, 0.51, 23.88], [-15.65, 3.13, 23.92], [-15.39, 3.14, 25.16], [-12.36, 1.88, 6.55], [-14.13, 3.27, 6.95], [-12.36, 0.7, 6.86], [-12.36, 4.78, 7.2], [-10.6, 3.13, 9.3], [-12.37, 4.62, 9.64], [-14.13, 1.98, 9.71], [-14.13, 0.82, 10.11], [-12.36, 4.31, 12.0], [-14.13, 0.54, 12.47], [-12.36, 3.17, 12.47], [-12.36, 2.04, 12.95], [-10.6, 0.22, 14.82], [-12.36, 1.72, 15.29], [-14.13, 4.36, 15.29], [-14.13, 3.22, 15.77], [-12.36, 1.4, 17.64], [-14.13, 2.91, 18.11], [-12.36, 0.27, 18.11], [-12.36, 4.41, 18.59], [-10.56, 2.46, 20.38], [-12.36, 4.15, 20.84], [-14.13, 1.42, 21.0], [-14.12, 0.34, 21.62], [-12.35, 3.03, 22.75], [-13.99, 0.47, 23.9], [-12.37, 3.1, 23.93], [-12.38, 3.14, 25.19], [-8.83, 1.88, 6.55], [-10.6, 3.27, 6.95], [-8.83, 0.7, 6.86], [-8.83, 4.78, 7.2], [-7.07, 3.13, 9.3], [-8.83, 4.62, 9.64], [-10.6, 1.98, 9.71], [-10.6, 0.82, 10.11], [-8.83, 4.31, 12.0], [-10.6, 0.54, 12.47], [-8.83, 3.17, 12.47], [-8.83, 2.04, 12.95], [-7.07, 0.22, 14.82], [-8.83, 1.72, 15.29], [-10.6, 4.36, 15.29], [-10.6, 3.22, 15.77], [-8.83, 1.4, 17.64], [-10.6, 2.91, 18.11], [-8.83, 0.27, 18.11], [-8.83, 4.41, 18.59], [-7.01, 2.48, 20.4], [-8.83, 4.14, 20.85], [-10.58, 1.42, 21.0], [-10.6, 0.33, 21.62], [-8.75, 3.06, 22.78], [-10.76, 0.47, 23.89], [-9.09, 3.12, 23.91], [-9.36, 3.15, 25.15], [-5.3, 1.88, 6.55], [-7.06, 3.27, 6.95], [-5.3, 0.7, 6.86], [-5.3, 4.78, 7.2], [-3.53, 3.13, 9.3], [-5.3, 4.62, 9.64], [-7.07, 1.98, 9.71], [-7.06, 0.82, 10.11], [-5.3, 4.31, 12.0], [-7.07, 0.54, 12.47], [-5.3, 3.17, 12.47], [-5.3, 2.04, 12.95], [-3.53, 0.22, 14.82], [-5.3, 1.72, 15.29], [-7.07, 4.36, 15.29], [-7.07, 3.22, 15.77], [-5.3, 1.4, 17.64], [-7.07, 2.91, 18.11], [-5.3, 0.27, 18.11], [-5.3, 4.41, 18.59], [-3.53, 2.54, 20.4], [-5.28, 4.16, 20.91], [-7.05, 1.43, 21.0], [-7.09, 0.35, 21.62], [-5.23, 3.1, 22.91], [-7.44, 0.51, 23.87], [-5.78, 3.14, 23.96], [-6.3, 3.15, 25.12], [-1.76, 1.88, 6.55], [-3.53, 3.27, 6.95], [-1.76, 0.7, 6.86], [-1.76, 4.78, 7.2], [-0.0, 3.13, 9.3], [-1.77, 4.62, 9.64], [-3.53, 1.98, 9.71], [-3.53, 0.82, 10.11], [-1.77, 4.31, 12.0], [-3.53, 0.54, 12.47], [-1.77, 3.17, 12.47], [-1.77, 2.04, 12.95], [-0.0, 0.22, 14.82], [-1.77, 1.72, 15.29], [-3.53, 4.36, 15.29], [-3.53, 3.22, 15.77], [-1.77, 1.4, 17.64], [-3.53, 2.91, 18.11], [-1.77, 0.27, 18.11], [-1.77, 4.41, 18.59], [-0.02, 2.53, 20.4], [-1.77, 4.19, 20.91], [-3.54, 1.48, 21.0], [-3.56, 0.42, 21.65], [-1.77, 3.04, 22.87], [-3.78, 0.95, 23.9], [-1.77, 3.52, 23.96], [-1.78, 3.99, 25.13], [-19.43, 1.88, 6.55], [-21.19, 3.27, 6.95], [-19.43, 0.7, 6.86], [-19.43, 4.78, 7.2], [-17.67, 3.13, 9.3], [-19.43, 4.62, 9.64], [-0.0, 1.98, 9.71], [-21.2, 0.82, 10.11], [-19.43, 4.31, 12.0], [0.0, 0.54, 12.47], [-19.43, 3.17, 12.47], [-19.43, 2.04, 12.95], [-17.66, 0.22, 14.82], [-19.43, 1.72, 15.29], [0.0, 4.36, 15.29], [-21.2, 3.22, 15.77], [-19.43, 1.4, 17.64], [0.0, 2.91, 18.11], [-19.43, 0.27, 18.11], [-19.43, 4.41, 18.59], [-17.73, 2.49, 20.4], [-19.46, 4.16, 20.91], [-0.0, 1.48, 21.01], [-21.18, 0.41, 21.64], [-19.51, 3.11, 22.91], [-20.98, 0.96, 23.91], [-18.97, 3.14, 23.97], [-18.45, 3.14, 25.12], [-16.92, 0.5, 36.65], [-15.4, 4.89, 34.4], [-15.41, 1.37, 33.17], [-16.92, 0.49, 31.85], [-15.4, 4.88, 30.49], [-15.4, 1.35, 29.13], [-16.92, 0.48, 27.75], [-15.41, 4.88, 26.51], [-19.94, 0.5, 36.65], [-18.43, 4.89, 34.4], [-18.43, 1.37, 33.17], [-19.95, 0.49, 31.85], [-18.44, 4.88, 30.48], [-18.43, 1.36, 29.13], [-19.92, 0.49, 27.78], [-18.44, 4.85, 26.54], [-18.43, 3.13, 36.65], [-16.92, 2.26, 34.4], [-16.92, 4.01, 33.17], [-18.44, 3.13, 31.85], [-16.92, 2.25, 30.48], [-16.92, 4.03, 29.13], [-18.41, 3.12, 27.82], [-16.93, 2.24, 26.48], [-1.78, 0.5, 36.65], [-0.26, 4.89, 34.4], [-0.26, 1.37, 33.17], [-1.78, 0.49, 31.85], [-0.27, 4.88, 30.48], [-0.27, 1.35, 29.11], [-1.78, 0.46, 27.77], [-0.3, 4.9, 26.54], [-0.26, 3.13, 36.65], [-19.95, 2.26, 34.4], [-19.95, 4.01, 33.17], [-0.27, 3.13, 31.85], [-19.95, 2.25, 30.48], [-19.97, 4.01, 29.11], [-0.26, 3.12, 27.76], [-19.9, 2.22, 26.56], [-4.8, 0.5, 36.65], [-3.29, 4.89, 34.4], [-3.29, 1.37, 33.17], [-4.81, 0.49, 31.85], [-3.29, 4.88, 30.48], [-3.29, 1.35, 29.11], [-4.84, 0.49, 27.78], [-3.26, 4.9, 26.54], [-3.29, 3.13, 36.65], [-1.78, 2.26, 34.4], [-1.78, 4.01, 33.17], [-3.29, 3.13, 31.85], [-1.78, 2.24, 30.48], [-1.78, 3.98, 29.13], [-3.3, 3.11, 27.76], [-1.78, 2.3, 26.56], [-7.83, 0.5, 36.65], [-6.32, 4.89, 34.4], [-6.32, 1.37, 33.17], [-7.84, 0.49, 31.85], [-6.32, 4.88, 30.48], [-6.32, 1.36, 29.13], [-7.84, 0.48, 27.75], [-6.32, 4.85, 26.54], [-6.32, 3.13, 36.65], [-4.81, 2.26, 34.4], [-4.81, 4.01, 33.17], [-6.32, 3.13, 31.85], [-4.81, 2.25, 30.48], [-4.79, 4.01, 29.11], [-6.35, 3.12, 27.82], [-4.86, 2.22, 26.56], [-10.86, 0.5, 36.65], [-9.35, 4.89, 34.4], [-9.35, 1.37, 33.17], [-10.87, 0.49, 31.85], [-9.35, 4.88, 30.49], [-9.35, 1.36, 29.13], [-10.86, 0.48, 27.75], [-9.35, 4.88, 26.51], [-9.35, 3.13, 36.65], [-7.83, 2.26, 34.4], [-7.84, 4.01, 33.17], [-9.35, 3.13, 31.85], [-7.84, 2.25, 30.48], [-7.84, 4.03, 29.13], [-9.35, 3.13, 27.8], [-7.83, 2.24, 26.48], [-13.89, 0.5, 36.65], [-12.38, 4.89, 34.4], [-12.38, 1.37, 33.17], [-13.89, 0.49, 31.85], [-12.38, 4.88, 30.49], [-12.38, 1.35, 29.13], [-13.9, 0.48, 27.75], [-12.38, 4.89, 26.5], [-12.37, 3.13, 36.65], [-10.86, 2.26, 34.4], [-10.86, 4.01, 33.17], [-12.38, 3.13, 31.85], [-10.86, 2.25, 30.48], [-10.86, 4.03, 29.13], [-12.38, 3.13, 27.8], [-10.86, 2.25, 26.5], [-15.4, 3.13, 36.65], [-13.89, 2.26, 34.4], [-13.89, 4.01, 33.17], [-15.41, 3.13, 31.85], [-13.89, 2.25, 30.48], [-13.89, 4.03, 29.13], [-15.41, 3.13, 27.8], [-13.9, 2.25, 26.5]], "relaxed_positions_A": [[-15.89, 1.88, 6.55], [-17.66, 3.27, 6.95], [-15.9, 0.7, 6.86], [-15.9, 4.78, 7.2], [-14.13, 3.13, 9.3], [-15.9, 4.62, 9.64], [-17.66, 1.98, 9.71], [-17.66, 0.82, 10.11], [-15.9, 4.31, 12.0], [-17.66, 0.54, 12.47], [-15.9, 3.17, 12.47], [-15.9, 2.04, 12.95], [-14.13, 0.22, 14.82], [-15.9, 1.72, 15.29], [-17.66, 4.36, 15.29], [-17.66, 3.22, 15.77], [-15.9, 1.4, 17.64], [-17.66, 2.91, 18.11], [-15.9, 0.27, 18.11], [-15.9, 4.41, 18.59], [-14.15, 2.46, 20.35], [-15.9, 4.08, 20.88], [-17.67, 1.39, 20.96], [-17.63, 0.31, 21.58], [-15.97, 2.93, 22.8], [-17.06, 0.56, 23.84], [-15.64, 3.11, 23.92], [-15.37, 3.21, 25.15], [-12.36, 1.88, 6.55], [-14.13, 3.27, 6.95], [-12.36, 0.7, 6.86], [-12.36, 4.78, 7.2], [-10.6, 3.13, 9.3], [-12.37, 4.62, 9.64], [-14.13, 1.98, 9.71], [-14.13, 0.82, 10.11], [-12.36, 4.31, 12.0], [-14.13, 0.54, 12.47], [-12.36, 3.17, 12.47], [-12.36, 2.04, 12.95], [-10.6, 0.22, 14.82], [-12.36, 1.72, 15.29], [-14.13, 4.36, 15.29], [-14.13, 3.22, 15.77], [-12.36, 1.4, 17.64], [-14.13, 2.91, 18.11], [-12.36, 0.27, 18.11], [-12.36, 4.41, 18.59], [-10.58, 2.46, 20.35], [-12.37, 4.08, 20.88], [-14.14, 1.38, 20.91], [-14.12, 0.29, 21.52], [-12.36, 2.89, 22.76], [-13.9, 0.49, 23.86], [-12.37, 3.09, 23.93], [-12.37, 3.21, 25.18], [-8.83, 1.88, 6.55], [-10.6, 3.27, 6.95], [-8.83, 0.7, 6.86], [-8.83, 4.78, 7.2], [-7.07, 3.13, 9.3], [-8.83, 4.62, 9.64], [-10.6, 1.98, 9.71], [-10.6, 0.82, 10.11], [-8.83, 4.31, 12.0], [-10.6, 0.54, 12.47], [-8.83, 3.17, 12.47], [-8.83, 2.04, 12.95], [-7.07, 0.22, 14.82], [-8.83, 1.72, 15.29], [-10.6, 4.36, 15.29], [-10.6, 3.22, 15.77], [-8.83, 1.4, 17.64], [-10.6, 2.91, 18.11], [-8.83, 0.27, 18.11], [-8.83, 4.41, 18.59], [-7.02, 2.46, 20.38], [-8.83, 4.08, 20.88], [-10.59, 1.38, 20.91], [-10.61, 0.29, 21.52], [-8.76, 2.93, 22.8], [-10.84, 0.5, 23.86], [-9.1, 3.11, 23.92], [-9.38, 3.22, 25.14], [-5.3, 1.88, 6.55], [-7.06, 3.27, 6.95], [-5.3, 0.7, 6.86], [-5.3, 4.78, 7.2], [-3.53, 3.13, 9.3], [-5.3, 4.62, 9.64], [-7.07, 1.98, 9.71], [-7.06, 0.82, 10.11], [-5.3, 4.31, 12.0], [-7.07, 0.54, 12.47], [-5.3, 3.17, 12.47], [-5.3, 2.04, 12.95], [-3.53, 0.22, 14.82], [-5.3, 1.72, 15.29], [-7.07, 4.36, 15.29], [-7.07, 3.22, 15.77], [-5.3, 1.4, 17.64], [-7.07, 2.91, 18.11], [-5.3, 0.27, 18.11], [-5.3, 4.41, 18.59], [-3.53, 2.52, 20.38], [-5.28, 4.11, 20.96], [-7.06, 1.39, 20.96], [-7.1, 0.31, 21.58], [-5.21, 3.0, 22.93], [-7.68, 0.56, 23.84], [-5.79, 3.15, 23.96], [-6.34, 3.26, 25.08], [-1.76, 1.88, 6.55], [-3.53, 3.27, 6.95], [-1.76, 0.7, 6.86], [-1.76, 4.78, 7.2], [-0.0, 3.13, 9.3], [-1.77, 4.62, 9.64], [-3.53, 1.98, 9.71], [-3.53, 0.82, 10.11], [-1.77, 4.31, 12.0], [-3.53, 0.54, 12.47], [-1.77, 3.17, 12.47], [-1.77, 2.04, 12.95], [0.0, 0.22, 14.82], [-1.77, 1.72, 15.29], [-3.53, 4.36, 15.29], [-3.53, 3.22, 15.77], [-1.77, 1.4, 17.64], [-3.53, 2.91, 18.11], [-1.77, 0.27, 18.11], [-1.77, 4.41, 18.59], [-0.01, 2.52, 20.38], [-1.77, 4.12, 20.97], [-3.54, 1.45, 20.97], [-3.56, 0.39, 21.61], [-1.77, 2.94, 22.89], [-3.83, 1.02, 23.88], [-1.77, 3.52, 23.94], [-1.78, 4.12, 25.05], [-19.43, 1.88, 6.55], [-21.19, 3.27, 6.95], [-19.43, 0.7, 6.86], [-19.43, 4.78, 7.2], [-17.67, 3.13, 9.3], [-19.43, 4.62, 9.64], [-0.0, 1.98, 9.71], [-21.2, 0.82, 10.11], [-19.43, 4.31, 12.0], [0.0, 0.54, 12.47], [-19.43, 3.17, 12.47], [-19.43, 2.04, 12.95], [-17.66, 0.22, 14.82], [-19.43, 1.72, 15.29], [0.0, 4.36, 15.29], [-21.2, 3.22, 15.77], [-19.43, 1.4, 17.64], [0.0, 2.91, 18.11], [-19.43, 0.27, 18.11], [-19.43, 4.41, 18.59], [-17.72, 2.46, 20.38], [-19.45, 4.11, 20.96], [0.01, 1.45, 20.96], [-21.17, 0.39, 21.61], [-19.53, 2.99, 22.92], [-20.92, 1.02, 23.88], [-18.96, 3.15, 23.96], [-18.4, 3.26, 25.08], [-16.91, 0.63, 36.58], [-15.4, 5.03, 34.32], [-15.4, 1.51, 33.1], [-16.92, 0.63, 31.77], [-15.4, 5.02, 30.43], [-15.41, 1.48, 29.08], [-16.93, 0.61, 27.7], [-15.42, 5.03, 26.48], [-19.94, 0.63, 36.58], [-18.43, 5.03, 34.32], [-18.43, 1.51, 33.1], [-19.94, 0.63, 31.77], [-18.43, 5.02, 30.43], [-18.43, 1.5, 29.08], [-19.93, 0.62, 27.73], [-18.44, 4.98, 26.51], [-18.42, 3.27, 36.58], [-16.91, 2.39, 34.32], [-16.91, 4.15, 33.1], [-18.43, 3.27, 31.77], [-16.91, 2.38, 30.42], [-16.92, 4.14, 29.06], [-18.42, 3.26, 27.77], [-16.92, 2.39, 26.5], [-1.77, 0.63, 36.58], [-0.26, 5.03, 34.32], [-0.26, 1.51, 33.1], [-1.78, 0.63, 31.77], [-0.26, 5.02, 30.43], [-0.27, 1.49, 29.05], [-1.78, 0.63, 27.73], [-0.31, 5.03, 26.52], [-0.26, 3.27, 36.58], [-19.94, 2.39, 34.32], [-19.94, 4.15, 33.1], [-0.26, 3.27, 31.77], [-19.94, 2.38, 30.42], [-19.96, 4.15, 29.05], [-0.25, 3.26, 27.72], [-19.89, 2.35, 26.56], [-4.8, 0.63, 36.58], [-3.29, 5.03, 34.32], [-3.29, 1.51, 33.1], [-4.8, 0.63, 31.77], [-3.29, 5.02, 30.43], [-3.28, 1.49, 29.05], [-4.81, 0.61, 27.73], [-3.24, 5.03, 26.52], [-3.28, 3.27, 36.58], [-1.77, 2.39, 34.32], [-1.77, 4.15, 33.1], [-3.29, 3.27, 31.77], [-1.78, 2.38, 30.43], [-1.77, 4.13, 29.08], [-3.3, 3.26, 27.72], [-1.78, 2.46, 26.55], [-7.83, 0.63, 36.58], [-6.32, 5.03, 34.32], [-6.32, 1.51, 33.1], [-7.83, 0.63, 31.77], [-6.31, 5.02, 30.43], [-6.31, 1.5, 29.08], [-7.82, 0.61, 27.7], [-6.3, 4.98, 26.51], [-6.31, 3.27, 36.58], [-4.8, 2.39, 34.32], [-4.8, 4.15, 33.1], [-6.32, 3.27, 31.77], [-4.8, 2.38, 30.42], [-4.79, 4.15, 29.05], [-6.32, 3.26, 27.77], [-4.86, 2.35, 26.56], [-10.85, 0.63, 36.58], [-9.34, 5.03, 34.32], [-9.34, 1.51, 33.1], [-10.86, 0.63, 31.77], [-9.35, 5.02, 30.43], [-9.34, 1.48, 29.08], [-10.85, 0.61, 27.7], [-9.32, 5.03, 26.48], [-9.34, 3.27, 36.58], [-7.83, 2.39, 34.32], [-7.83, 4.15, 33.1], [-9.35, 3.27, 31.77], [-7.83, 2.38, 30.42], [-7.82, 4.14, 29.06], [-9.34, 3.27, 27.77], [-7.83, 2.39, 26.5], [-13.88, 0.63, 36.58], [-12.37, 5.03, 34.32], [-12.37, 1.51, 33.1], [-13.89, 0.63, 31.77], [-12.37, 5.02, 30.43], [-12.37, 1.47, 29.08], [-13.89, 0.61, 27.7], [-12.37, 5.04, 26.48], [-12.37, 3.27, 36.58], [-10.86, 2.39, 34.32], [-10.86, 4.15, 33.1], [-12.37, 3.27, 31.77], [-10.86, 2.38, 30.42], [-10.86, 4.14, 29.05], [-12.37, 3.27, 27.77], [-10.86, 2.39, 26.54], [-15.4, 3.27, 36.58], [-13.89, 2.39, 34.32], [-13.89, 4.15, 33.1], [-15.4, 3.27, 31.77], [-13.89, 2.38, 30.42], [-13.89, 4.14, 29.05], [-15.41, 3.27, 27.77], [-13.89, 2.39, 26.54]], "largest_force_eV_per_A": 0.064}, "notes_on_the_results": {"warnings": ["The joined cell has rearranged, moving an atom of N in CdCN₂ by 2.7 Å, and another search could end elsewhere.", "The crystals have begun to react or mix, and the values include that. These atoms have lost at least half of their shortest bonds to their own crystal, and are bonded to the other: 4 Cd of CdCN₂ (from N to Nb)."]}, "run_times": ["structure search with the learned potential PET-MAD and D3 (280 atoms): 1,334 s on 16 vCPUs (AMD EPYC).", "r²SCAN+rVV10 potentials and edges of a bulk crystal in our DFT code (4 atoms): 4 s on 16 vCPUs (AMD EPYC).", "HSE06 band edges of a bulk crystal in our DFT code (4 atoms): 6 s on 16 vCPUs (AMD EPYC).", "r²SCAN+rVV10 relaxation of a slab in our DFT code, 4 runs (112 to 280 atoms): 150 to 3,906 s each on 16 vCPUs (Intel Xeon).", "r²SCAN+rVV10 single point of a slab in our DFT code (280 atoms): 398 s on 60 vCPUs (Intel Xeon).", "r²SCAN+rVV10 single point of a slab in our DFT code, 2 runs (112 to 168 atoms): 49 to 194 s each on 16 vCPUs (Intel Xeon)."]}